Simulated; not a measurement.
{"material": "P-3m1 BaMg₂P₂(0001) on C2/c Bi₂Se₃O₁₀(110)", "family": "junctions of semiconductors and insulators", "design": {"substrate": "Bi2Se3O10", "film": "BaMg2P2", "fit": 1}, "method": "One abrupt interface between two stoichiometric slabs in vacuum, at 0 K, with the film strained to the substrate. Indices are on the axes of each space group's standard setting. Each crystal was relaxed beforehand in r²SCAN+rVV10 in VASP. The learned potential PET-MAD ranked its faces and endings, and with D3 chose the arrangement, and but for magnetic metals and some other magnets set the film's thinning and inner displacements and each slab's far face, which DFT holds as they are. r²SCAN+rVV10 in our DFT code (PAW, 480 eV, dipole correction) relaxed up to 6 Å on each side of the interface, and the same atoms of each slab alone, for up to three pairs of endings. The values are those of the pair with the highest work of separation less the cost of its two cuts, which is the potential's less what the bare slabs gain in DFT. Band edges are those of the unstrained bulk crystals in HSE06, plus any spin–orbit shift, lined up by the atoms' potentials in each slab's middle, and followed to the interface along any field there. The spin–orbit shifts of Bi₂Se₃O₁₀ are HSE06's own, on that build. They're how far the whole zone's edges move, against the mean potential, when the coupling is turned on. The spin–orbit shifts of BaMg₂P₂ are from r²SCAN in VASP.", "check_against_measurements": {"summary": "The valence offsets were compared with published measurements on 103 pairs, whatever face was measured, and the conduction offsets on 40, many of them derived from measured gaps. They were 0.91 and 0.93 eV off (root mean square). Half of the valence offsets were within 0.38 eV, but 19 missed by over 1 eV, and the worst by 3.9 eV. Sorted afterwards, those with a face that is said to be made neutral by a partly filled plane, or with a warning of a field, did no better than predicting no change, and those with a gap of over 6 eV were about 1.2 eV off. The work and the dipole are unchecked. About a fifth of the library was added after this comparison: most of its magnets, ordered alloys and semimetals, every crystal of over 24 atoms, and those with Pr, Nd or a noble gas.", "properties": {"valence offset": {"bar": "missed, with a mean error in a change of 0.92 eV, against a bar of 0.35 and 1.76 for predicting no change", "least_change_taken_as_resolved": "0.95 eV"}, "conduction offset": {"bar": "missed, with a mean error in a change of 0.70 eV, against a bar of 0.35 and 1.42 for predicting no change", "least_change_taken_as_resolved": "0.95 eV"}}}, "known_limit": "Our DFT code often warns that a k-mesh, which is shifted off Γ, lacks the crystal's symmetry. For 107 bulk crystals with that warning, the HSE06 gaps were within 0.1 eV of VASP's. Its effect on the slabs is untested.", "warnings": ["Only those faces of Bi₂Se₃O₁₀ that have small cells were tried, so it may have one of lower energy.", "Nothing tests how far the two crystals would react in time, or whether this interface could be grown. Other faces, endings or oxygen contents can give very different values."], "caution": "Some of these results are doubtful; see the notes after them.", "substrate": {"formula": "Bi2Se3O10", "space_group": "C2/c", "lattice_lengths_A": [15.754, 7.417, 8.029], "face": "(110)", "cells_in_the_ending": 1, "outer_planes_before_relaxing": "O, O at 0.3 Å, Se at 0.6 Å, O at 1.0 Å (the cut goes through a plane of O₂, and leaves it partly filled, with O)", "on_the_relaxed_bare_face": "each element's outermost atom lies at a depth of 0.0 Å for O, 0.4 Å for Se and 1.9 Å for Bi", "hse06_gap_eV": 4.45, "r2scan_rvv10_gap_without_spin_orbit_coupling_eV": 3.95, "spin_orbit_coupling_included": true, "bare_ionisation_energy_eV": 7.98, "bare_electron_affinity_eV": 3.53}, "film": {"formula": "BaMg2P2", "space_group": "P-3m1", "lattice_lengths_A": [4.35, 4.35, 7.578], "face": "(0001)", "cells_in_the_ending": 1, "outer_planes_before_relaxing": "Mg, P at 0.8 Å, Ba at 2.9 Å", "on_the_relaxed_bare_face": "each element's outermost atom lies at a depth of 0.0 Å for Mg, 0.6 Å for P and 2.7 Å for Ba", "note": "The lattice lengths are the unstrained crystal's, and the bare levels the strained film's.", "hse06_gap_eV": 1.76, "r2scan_rvv10_gap_without_spin_orbit_coupling_eV": 1.44, "spin_orbit_coupling_included": true, "bare_ionisation_energy_eV": 4.39, "bare_electron_affinity_eV": 2.64}, "fit": "8 cells of BaMg₂P₂(0001) on 2 of Bi₂Se₃O₁₀(110), with [11-20] along [1-10], in 131.0 Å² and 300 atoms; the film is strained by +4.2% and −4.1% in the plane and +0.2% along its normal", "values": {"valence_offset_eV": 2.99, "conduction_offset_eV": 0.3, "work_of_separation_J_per_m2": 0.99, "shortest_distance_across_A": 1.98, "interface_dipole_eV": -0.6, "alignment": "staggered (type II), with the lower conduction edge in Bi₂Se₃O₁₀ and the higher valence edge in BaMg₂P₂"}, "standard_errors": {}, "definitions": {"valence_offset_eV": "The film's valence edge less the substrate's.", "conduction_offset_eV": "The film's conduction edge less the substrate's.", "work_of_separation_J_per_m2": "The energy to part the interface into two relaxed slabs, with the film still strained.", "shortest_distance_across_A": "The shortest distance between an atom of the substrate and one of the film.", "interface_dipole_eV": "How far joining raises the film's levels against the substrate's, from where a common vacuum level puts them."}, "search": ["the learned potential PET-MAD, with D3's dispersion, relaxed 32 placings, and has a work of separation of 1.09 J/m² for this one", "Bi₂Se₃O₁₀ ends, before relaxing and in one cell of its face, in O, O at 0.3 Å, Se at 0.6 Å, O at 1.0 Å (the cut goes through a plane of O₂, and leaves it partly filled, with O)", "BaMg₂P₂ ends, before relaxing and in one cell of its face, in Mg, P at 0.8 Å, Ba at 2.9 Å"], "other_endings": [], "bonding": "shortest distance across 1.98 Å (Mg–O, the film's atom first); contacts within 1.17 times their covalent radii and 0.7 Å of both atoms' shortest: Mg–O 6.1 per nm² at 1.98–2.07 Å, P–Se 0.8 per nm² at 2.19 Å, P–Bi 0.8 per nm² at 2.62 Å", "structure": {"cell_A": [[-3.039, 8.159, 0.0], [-13.018, -8.159, 0.0], [0.0, 0.0, 56.0]], "symbols": "O O Se O Bi Se O O O O Se O O O Bi Bi O O O Se O O O O Se Bi O Se O O O O Se O Bi Se O O O O Se O O O Bi Bi O O O Se O O O O Se Bi O Se O O O O Se O Bi Se O O O O Se O O O Bi Bi O O O Se O O O O Se Bi O Se O O O O Se O Bi Se O O O O Se O O O Bi Bi O O O Se O O O O Se Bi O Se O O O O Se O Bi Se O O O O Se O O O Bi Bi O O O Se O O O O Se Bi O Se O O O O Se O Bi Se O O O O Se O O O Bi Bi O O O Se O O O O Se Bi O Se O O Mg P Ba P Mg Mg P Ba P Mg Mg P Ba P Mg Mg P Ba P Mg Mg P Ba P Mg Mg P Ba P Mg Mg P Ba P Mg Mg P Ba P Mg Mg P Ba P Mg Mg P Ba P Mg Mg P Ba P Mg Mg P Ba P Mg Mg P Ba P Mg Mg P Ba P Mg Mg P Ba P Mg Mg P Ba P Mg Mg P Ba P Mg Mg P Ba P Mg Mg P Ba P Mg Mg P Ba P Mg Mg P Ba P Mg Mg P Ba P Mg Mg P Ba P Mg Mg P Ba P Mg", "substrate_atoms": 180, "positions_from_the_learned_potential_A": [[-1.88, 3.97, 6.83], [-7.41, 4.83, 7.45], [-5.93, -2.82, 7.25], [-4.75, 4.72, 8.11], [-3.01, 3.43, 8.71], [-5.07, 6.4, 8.26], [-3.49, 0.77, 8.6], [-3.56, 6.99, 8.7], [-6.11, -0.12, 8.6], [-6.4, -2.96, 8.99], [-4.95, 0.8, 9.33], [-0.91, 2.33, 9.39], [-5.36, 2.4, 9.34], [-5.97, 6.28, 9.75], [-6.91, 4.25, 9.91], [-7.16, -1.37, 10.42], [-3.29, 4.76, 10.71], [-0.87, 0.13, 11.07], [-5.0, 0.24, 10.89], [-1.03, 1.76, 10.94], [-5.05, -2.7, 11.49], [-7.87, 2.53, 11.77], [-5.62, 4.17, 11.81], [-2.55, 2.01, 11.53], [-4.02, 4.43, 12.25], [-3.19, -0.47, 12.33], [-4.12, 6.11, 12.77], [-8.06, 4.95, 13.17], [-6.81, -0.14, 13.18], [-6.68, -2.99, 13.48], [-4.39, 1.03, 13.49], [-4.26, -1.81, 13.8], [-6.05, 1.26, 13.81], [-1.96, 0.1, 14.21], [-2.93, 6.66, 14.62], [-2.03, 1.76, 14.8], [-3.68, 4.23, 15.14], [-8.4, 1.88, 15.16], [-6.42, 3.77, 15.37], [-5.97, 0.76, 15.5], [-5.05, 4.41, 16.05], [-6.11, -2.19, 16.09], [-5.13, 6.05, 16.25], [-2.79, 1.45, 16.3], [-3.91, -0.52, 16.55], [-7.16, 1.93, 17.04], [-0.25, -0.03, 17.28], [-8.97, 3.53, 17.34], [-4.96, 3.6, 17.49], [-6.02, -2.99, 17.54], [-5.1, 0.66, 18.08], [-4.65, -2.36, 18.21], [-2.67, -0.47, 18.42], [-2.4, 5.34, 18.45], [-1.01, -0.34, 18.79], [-3.15, 2.91, 18.96], [-1.08, 1.32, 19.38], [-5.02, 0.16, 19.78], [-6.81, 3.23, 19.78], [-6.68, 0.38, 20.09], [-4.39, 4.4, 20.1], [-4.26, 1.56, 20.41], [-6.05, 4.63, 20.42], [-1.96, 3.47, 20.81], [-7.9, 1.87, 21.21], [-2.01, 5.17, 21.38], [-3.6, 7.68, 21.8], [-5.29, -3.16, 21.86], [-3.19, -1.0, 22.23], [-5.95, 4.14, 22.11], [-1.81, -0.35, 22.88], [-6.12, 1.27, 22.81], [-1.98, 1.3, 22.98], [-2.94, 4.89, 22.77], [-4.02, 2.89, 22.83], [-7.15, 5.43, 23.68], [-8.64, 3.87, 24.39], [-5.98, -1.3, 23.59], [-4.58, 7.13, 24.34], [-6.04, 0.28, 24.16], [-5.39, 3.58, 24.49], [-4.64, 0.66, 24.91], [-2.83, 3.15, 24.74], [-7.38, 0.36, 25.08], [-8.88, 3.86, 26.08], [-2.58, 5.84, 26.04], [-5.64, -2.61, 26.34], [-4.97, 3.21, 26.12], [-6.52, 3.17, 26.75], [-4.53, 4.88, 26.56], [-6.87, -4.19, 6.83], [-12.4, -3.33, 7.45], [-13.96, -2.82, 7.25], [-9.74, -3.44, 8.11], [-8.0, -4.72, 8.71], [-10.06, -1.76, 8.26], [-11.52, 0.77, 8.6], [-8.55, -1.16, 8.7], [-14.14, -0.12, 8.6], [-14.42, -2.96, 8.99], [-12.98, 0.8, 9.33], [-8.94, 2.33, 9.39], [-10.35, -5.76, 9.34], [-10.96, -1.88, 9.75], [-11.9, -3.91, 9.91], [-15.19, -1.37, 10.42], [-8.28, -3.4, 10.71], [-8.9, 0.13, 11.07], [-13.03, 0.24, 10.89], [-9.06, 1.76, 10.94], [-13.07, -2.7, 11.49], [-12.86, -5.63, 11.77], [-10.61, -3.99, 11.81], [-10.58, 2.01, 11.53], [-9.01, -3.73, 12.25], [-11.22, -0.47, 12.33], [-9.11, -2.05, 12.77], [-13.05, -3.21, 13.17], [-14.83, -0.14, 13.18], [-14.71, -2.99, 13.48], [-12.42, 1.03, 13.49], [-12.29, -1.81, 13.8], [-11.03, -6.9, 13.81], [-9.98, 0.1, 14.21], [-7.92, -1.5, 14.62], [-10.06, 1.76, 14.8], [-8.67, -3.93, 15.14], [-13.39, -6.27, 15.16], [-11.4, -4.39, 15.37], [-14.0, 0.76, 15.5], [-10.04, -3.75, 16.05], [-14.14, -2.19, 16.09], [-10.12, -2.11, 16.25], [-10.82, 1.45, 16.3], [-11.94, -0.52, 16.55], [-12.15, -6.23, 17.04], [-8.28, -0.03, 17.28], [-13.96, -4.63, 17.34], [-9.95, -4.55, 17.49], [-14.05, -2.99, 17.54], [-13.13, 0.66, 18.08], [-12.68, -2.36, 18.21], [-10.7, -0.47, 18.42], [-7.39, -2.82, 18.45], [-9.04, -0.34, 18.79], [-11.18, 2.91, 18.96], [-9.11, 1.32, 19.38], [-13.05, 0.16, 19.78], [-11.8, -4.93, 19.78], [-14.71, 0.38, 20.09], [-9.38, -3.75, 20.1], [-12.29, 1.56, 20.41], [-11.03, -3.53, 20.42], [-9.98, 3.47, 20.81], [-12.98, -6.32, 21.19], [-6.93, -3.07, 21.41], [-8.7, -0.48, 21.98], [-13.44, -2.83, 21.96], [-11.39, -0.93, 22.22], [-11.02, -4.06, 22.12], [-10.06, -0.18, 22.86], [-11.26, -6.92, 23.48], [-10.17, 1.45, 22.97], [-7.86, -3.4, 22.83], [-9.21, -5.25, 23.09], [-11.99, -2.85, 23.79], [-13.26, -4.73, 24.09], [-13.54, -1.04, 24.83], [-9.97, -0.89, 24.37], [-13.7, 0.61, 24.88], [-9.87, -3.75, 24.48], [-12.27, 1.4, 25.1], [-7.6, -4.38, 26.14], [-11.71, -7.28, 26.14], [-1.26, 2.74, 25.23], [-8.26, -2.32, 24.97], [-14.39, -4.16, 26.47], [-10.31, -3.57, 27.35], [-11.86, -3.56, 26.65], [-9.62, -2.04, 26.8], [-4.74, 2.8, 49.17], [-2.78, 1.15, 48.61], [-5.2, 0.47, 46.43], [-4.76, 2.87, 44.34], [-2.79, 1.21, 43.57], [-4.75, 2.84, 41.72], [-2.79, 1.18, 40.96], [-5.21, 0.5, 38.85], [-4.76, 2.87, 36.74], [-2.79, 1.21, 35.98], [-4.75, 2.84, 34.12], [-2.79, 1.18, 33.36], [-5.26, 0.47, 31.24], [-4.68, 2.91, 29.44], [-2.81, 1.26, 28.66], [-13.37, -6.38, 49.17], [-14.44, 0.13, 48.61], [-3.85, 7.6, 46.43], [-13.38, -6.31, 44.34], [-14.46, 0.19, 43.57], [-13.37, -6.34, 41.72], [-14.45, 0.16, 40.96], [-3.85, 7.63, 38.85], [-13.38, -6.31, 36.74], [-14.46, 0.19, 35.98], [-13.37, -6.34, 34.12], [-14.45, 0.16, 33.36], [-0.87, -0.47, 31.19], [-13.4, -6.17, 29.23], [-14.5, 0.55, 28.11], [-3.22, -1.28, 49.17], [-4.3, 5.23, 48.61], [-6.72, 4.54, 46.43], [-3.24, -1.21, 44.34], [-4.31, 5.29, 43.57], [-3.23, -1.24, 41.72], [-4.31, 5.26, 40.96], [-6.73, 4.57, 38.85], [-3.24, -1.21, 36.74], [-4.31, 5.29, 35.98], [-3.23, -1.24, 34.12], [-4.31, 5.26, 33.36], [-6.75, 4.58, 31.29], [-3.32, -1.14, 29.23], [-4.65, 5.29, 28.5], [-14.88, -2.3, 49.17], [-12.92, -3.95, 48.61], [-2.33, 3.52, 46.43], [-14.9, -2.23, 44.34], [-12.94, -3.89, 43.57], [-14.89, -2.26, 41.72], [-12.93, -3.92, 40.96], [-2.33, 3.55, 38.85], [-14.9, -2.23, 36.74], [-12.94, -3.89, 35.98], [-14.89, -2.26, 34.12], [-12.93, -3.92, 33.36], [-2.3, 3.63, 31.27], [-15.09, -1.98, 28.64], [-13.24, -3.9, 28.08], [-10.49, -3.32, 49.17], [-8.53, -4.97, 48.61], [-10.95, -5.65, 46.43], [-10.51, -3.25, 44.34], [-8.54, -4.91, 43.57], [-10.5, -3.28, 41.72], [-8.54, -4.94, 40.96], [-10.96, -5.62, 38.85], [-10.51, -3.25, 36.74], [-8.54, -4.91, 35.98], [-10.5, -3.28, 34.12], [-8.54, -4.94, 33.36], [-10.93, -5.63, 31.21], [-10.74, -3.0, 29.45], [-10.99, 2.88, 27.94], [-12.01, 0.76, 49.17], [-10.05, -0.89, 48.61], [-12.47, -1.57, 46.43], [-12.03, 0.83, 44.34], [-10.06, -0.83, 43.57], [-12.02, 0.8, 41.72], [-10.06, -0.86, 40.96], [-12.48, -1.54, 38.85], [-12.03, 0.83, 36.74], [-10.06, -0.83, 35.98], [-12.02, 0.8, 34.12], [-10.06, -0.86, 33.36], [-12.59, -1.4, 31.19], [-12.04, 0.89, 29.0], [-9.95, -0.68, 28.28], [-7.62, -0.26, 49.17], [-5.66, -1.91, 48.61], [-8.08, -2.59, 46.43], [-7.63, -0.19, 44.34], [-5.67, -1.85, 43.57], [-7.63, -0.22, 41.72], [-5.66, -1.88, 40.96], [-8.08, -2.56, 38.85], [-7.63, -0.19, 36.74], [-5.67, -1.85, 35.98], [-7.63, -0.22, 34.12], [-5.66, -1.88, 33.36], [-8.0, -2.59, 31.15], [-7.59, -0.15, 29.11], [-5.63, -1.9, 28.23], [-9.14, 3.82, 49.17], [-7.18, 2.17, 48.61], [-9.6, 1.48, 46.43], [-9.15, 3.89, 44.34], [-7.19, 2.23, 43.57], [-9.14, 3.86, 41.72], [-7.18, 2.2, 40.96], [-9.6, 1.52, 38.85], [-9.15, 3.89, 36.74], [-7.19, 2.23, 35.98], [-9.14, 3.86, 34.12], [-7.18, 2.2, 33.36], [-9.58, 1.47, 31.17], [-9.06, 3.87, 29.27], [-7.03, 2.27, 28.44]], "relaxed_positions_A": [[-1.88, 3.97, 6.83], [-7.41, 4.83, 7.45], [-5.93, -2.82, 7.25], [-4.75, 4.72, 8.11], [-3.01, 3.43, 8.71], [-5.07, 6.4, 8.26], [-3.49, 0.77, 8.6], [-3.56, 6.99, 8.7], [-6.11, -0.12, 8.6], [-6.4, -2.96, 8.99], [-4.95, 0.8, 9.33], [-0.91, 2.33, 9.39], [-5.36, 2.4, 9.34], [-5.97, 6.28, 9.75], [-6.91, 4.25, 9.91], [-7.16, -1.37, 10.42], [-3.29, 4.76, 10.71], [-0.87, 0.13, 11.07], [-5.0, 0.24, 10.89], [-1.03, 1.76, 10.94], [-5.05, -2.7, 11.49], [-7.87, 2.53, 11.77], [-5.62, 4.17, 11.81], [-2.55, 2.01, 11.53], [-4.02, 4.43, 12.25], [-3.19, -0.47, 12.33], [-4.12, 6.11, 12.77], [-8.06, 4.95, 13.17], [-6.81, -0.14, 13.18], [-6.68, -2.99, 13.48], [-4.39, 1.03, 13.49], [-4.26, -1.81, 13.8], [-6.05, 1.26, 13.81], [-1.96, 0.1, 14.21], [-2.93, 6.66, 14.62], [-2.03, 1.76, 14.8], [-3.68, 4.23, 15.14], [-8.4, 1.88, 15.16], [-6.42, 3.77, 15.37], [-5.97, 0.76, 15.5], [-5.05, 4.41, 16.05], [-6.11, -2.19, 16.09], [-5.13, 6.05, 16.25], [-2.79, 1.45, 16.3], [-3.91, -0.52, 16.55], [-7.16, 1.93, 17.04], [-0.25, -0.03, 17.28], [-8.97, 3.53, 17.34], [-4.96, 3.6, 17.49], [-6.02, -2.99, 17.54], [-5.1, 0.66, 18.08], [-4.65, -2.36, 18.21], [-2.67, -0.47, 18.42], [-2.4, 5.34, 18.45], [-1.01, -0.34, 18.79], [-3.15, 2.91, 18.96], [-1.08, 1.32, 19.38], [-5.02, 0.16, 19.78], [-6.81, 3.23, 19.78], [-6.68, 0.38, 20.09], [-4.39, 4.4, 20.1], [-4.26, 1.56, 20.41], [-6.05, 4.63, 20.42], [-1.96, 3.47, 20.81], [-7.9, 1.88, 21.25], [-2.02, 5.18, 21.41], [-3.55, 7.68, 21.77], [-5.27, -3.18, 21.86], [-3.15, -1.03, 22.14], [-5.96, 4.13, 22.09], [-1.81, -0.35, 22.81], [-6.14, 1.29, 22.76], [-1.96, 1.31, 22.84], [-2.94, 4.87, 22.79], [-4.02, 2.87, 22.89], [-7.14, 5.38, 23.71], [-8.6, 3.84, 24.34], [-5.96, -1.28, 23.52], [-4.6, 7.18, 24.29], [-6.04, 0.29, 24.09], [-5.36, 3.65, 24.48], [-4.62, 0.71, 24.78], [-2.8, 3.03, 24.76], [-7.37, 0.37, 25.02], [-8.87, 3.82, 26.05], [-2.58, 5.9, 26.02], [-5.59, -2.65, 26.27], [-4.98, 3.24, 26.14], [-6.56, 3.2, 26.68], [-4.54, 4.91, 26.55], [-6.87, -4.19, 6.83], [-12.4, -3.33, 7.45], [-13.96, -2.82, 7.25], [-9.74, -3.44, 8.11], [-8.0, -4.72, 8.71], [-10.06, -1.76, 8.26], [-11.52, 0.77, 8.6], [-8.55, -1.16, 8.7], [-14.14, -0.12, 8.6], [-14.42, -2.96, 8.99], [-12.98, 0.8, 9.33], [-8.94, 2.33, 9.39], [-10.35, -5.76, 9.34], [-10.96, -1.88, 9.75], [-11.9, -3.91, 9.91], [-15.19, -1.37, 10.42], [-8.28, -3.4, 10.71], [-8.9, 0.13, 11.07], [-13.03, 0.24, 10.89], [-9.06, 1.76, 10.94], [-13.07, -2.7, 11.49], [-12.86, -5.63, 11.77], [-10.61, -3.99, 11.81], [-10.58, 2.01, 11.53], [-9.01, -3.73, 12.25], [-11.22, -0.47, 12.33], [-9.11, -2.05, 12.77], [-13.05, -3.21, 13.17], [-14.83, -0.14, 13.18], [-14.71, -2.99, 13.48], [-12.42, 1.03, 13.49], [-12.29, -1.81, 13.8], [-11.03, -6.9, 13.81], [-9.98, 0.1, 14.21], [-7.92, -1.5, 14.62], [-10.06, 1.76, 14.8], [-8.67, -3.93, 15.14], [-13.39, -6.27, 15.16], [-11.4, -4.39, 15.37], [-14.0, 0.76, 15.5], [-10.04, -3.75, 16.05], [-14.14, -2.19, 16.09], [-10.12, -2.11, 16.25], [-10.82, 1.45, 16.3], [-11.94, -0.52, 16.55], [-12.15, -6.23, 17.04], [-8.28, -0.03, 17.28], [-13.96, -4.63, 17.34], [-9.95, -4.55, 17.49], [-14.05, -2.99, 17.54], [-13.13, 0.66, 18.08], [-12.68, -2.36, 18.21], [-10.7, -0.47, 18.42], [-7.39, -2.82, 18.45], [-9.04, -0.34, 18.79], [-11.18, 2.91, 18.96], [-9.11, 1.32, 19.38], [-13.05, 0.16, 19.78], [-11.8, -4.93, 19.78], [-14.71, 0.38, 20.09], [-9.38, -3.75, 20.1], [-12.29, 1.56, 20.41], [-11.03, -3.53, 20.42], [-9.98, 3.47, 20.81], [-12.99, -6.32, 21.25], [-6.91, -3.07, 21.41], [-8.7, -0.44, 21.9], [-13.46, -2.81, 21.96], [-11.39, -0.91, 22.13], [-11.02, -4.07, 22.1], [-10.07, -0.18, 22.79], [-11.21, -6.91, 23.4], [-10.16, 1.45, 22.92], [-7.84, -3.38, 22.81], [-9.2, -5.24, 23.08], [-11.96, -2.88, 23.85], [-13.25, -4.73, 24.03], [-13.49, -1.02, 24.78], [-9.98, -0.91, 24.28], [-13.68, 0.62, 24.83], [-9.86, -3.75, 24.46], [-12.26, 1.42, 25.04], [-7.6, -4.37, 26.06], [-11.71, -7.27, 26.06], [-1.21, 2.76, 25.24], [-8.25, -2.3, 24.99], [-14.36, -4.08, 26.39], [-10.33, -3.57, 27.29], [-11.87, -3.53, 26.54], [-9.66, -2.02, 26.72], [-4.77, 2.8, 49.12], [-2.8, 1.15, 48.56], [-5.23, 0.47, 46.38], [-4.78, 2.87, 44.29], [-2.82, 1.22, 43.53], [-4.77, 2.84, 41.68], [-2.81, 1.18, 40.91], [-5.23, 0.5, 38.81], [-4.78, 2.87, 36.7], [-2.82, 1.22, 35.93], [-4.77, 2.84, 34.08], [-2.81, 1.18, 33.32], [-5.29, 0.48, 31.2], [-4.68, 2.92, 29.33], [-2.81, 1.26, 28.58], [-13.39, -6.37, 49.12], [-14.47, 0.13, 48.56], [-3.87, 7.61, 46.38], [-13.4, -6.3, 44.29], [-14.48, 0.2, 43.53], [-13.4, -6.34, 41.68], [-14.48, 0.16, 40.91], [-3.88, 7.64, 38.81], [-13.4, -6.3, 36.7], [-14.48, 0.2, 35.93], [-13.4, -6.34, 34.08], [-14.48, 0.16, 33.32], [-0.9, -0.45, 31.19], [-13.43, -6.14, 29.14], [-14.52, 0.61, 28.07], [-3.25, -1.28, 49.12], [-4.32, 5.23, 48.56], [-6.75, 4.55, 46.38], [-3.26, -1.2, 44.29], [-4.34, 5.3, 43.53], [-3.26, -1.24, 41.68], [-4.33, 5.26, 40.91], [-6.75, 4.58, 38.81], [-3.26, -1.2, 36.7], [-4.34, 5.3, 35.93], [-3.26, -1.24, 34.08], [-4.33, 5.26, 33.32], [-6.77, 4.59, 31.26], [-3.33, -1.12, 29.19], [-4.66, 5.32, 28.48], [-14.91, -2.29, 49.12], [-12.95, -3.95, 48.56], [-2.35, 3.53, 46.38], [-14.92, -2.22, 44.29], [-12.96, -3.88, 43.53], [-14.92, -2.26, 41.68], [-12.96, -3.92, 40.91], [-2.36, 3.56, 38.81], [-14.92, -2.22, 36.7], [-12.96, -3.88, 35.93], [-14.92, -2.26, 34.08], [-12.96, -3.92, 33.32], [-2.33, 3.63, 31.25], [-15.11, -1.92, 28.58], [-13.22, -3.84, 28.04], [-10.51, -3.31, 49.12], [-8.55, -4.97, 48.56], [-10.98, -5.65, 46.38], [-10.53, -3.24, 44.29], [-8.57, -4.9, 43.53], [-10.52, -3.28, 41.68], [-8.56, -4.94, 40.91], [-10.98, -5.62, 38.81], [-10.53, -3.24, 36.7], [-8.57, -4.9, 35.93], [-10.52, -3.28, 34.08], [-8.56, -4.94, 33.32], [-10.96, -5.62, 31.2], [-10.78, -3.02, 29.36], [-11.0, 2.86, 27.88], [-12.03, 0.76, 49.12], [-10.07, -0.89, 48.56], [-12.49, -1.57, 46.38], [-12.05, 0.84, 44.29], [-10.09, -0.82, 43.53], [-12.04, 0.8, 41.68], [-10.08, -0.86, 40.91], [-12.5, -1.54, 38.81], [-12.05, 0.84, 36.7], [-10.09, -0.82, 35.93], [-12.04, 0.8, 34.08], [-10.08, -0.86, 33.32], [-12.58, -1.39, 31.24], [-12.07, 0.89, 28.96], [-10.0, -0.66, 28.22], [-7.64, -0.26, 49.12], [-5.68, -1.91, 48.56], [-8.1, -2.59, 46.38], [-7.66, -0.18, 44.29], [-5.69, -1.84, 43.53], [-7.65, -0.22, 41.68], [-5.69, -1.88, 40.91], [-8.11, -2.56, 38.81], [-7.66, -0.18, 36.7], [-5.69, -1.84, 35.93], [-7.65, -0.22, 34.08], [-5.69, -1.88, 33.32], [-8.01, -2.58, 31.14], [-7.62, -0.18, 29.01], [-5.62, -1.91, 28.18], [-9.16, 3.82, 49.12], [-7.2, 2.17, 48.56], [-9.62, 1.49, 46.38], [-9.17, 3.89, 44.29], [-7.21, 2.24, 43.53], [-9.17, 3.86, 41.68], [-7.21, 2.2, 40.91], [-9.63, 1.52, 38.81], [-9.17, 3.89, 36.7], [-7.21, 2.24, 35.93], [-9.17, 3.86, 34.08], [-7.21, 2.2, 33.32], [-9.59, 1.49, 31.16], [-9.09, 3.88, 29.19], [-7.06, 2.25, 28.39]], "largest_force_eV_per_A": 0.055}, "notes_on_the_results": {"warnings": ["Bi₂Se₃O₁₀'s bare levels, and so the dipole, are those of its partly filled plane, and may be far from a real surface's. So may the line-up, where the crystals hardly bond.", "The joined cell has rearranged, moving an atom of Se in Bi₂Se₃O₁₀ by 1.4 Å, and another search could end elsewhere.", "The comparison with measurements had no search of the whole zone, and took every spin–orbit shift from r²SCAN, so it doesn't test how the edges of Bi₂Se₃O₁₀ are found here."]}, "run_times": ["structure search with the learned potential PET-MAD and D3 (300 atoms): 1,363 s on 16 vCPUs (AMD EPYC).", "r²SCAN+rVV10 potentials and edges of a bulk crystal in our DFT code, 2 runs (5 to 30 atoms): 4 to 12 s each on 16 vCPUs (AMD EPYC).", "HSE06 band edges of a bulk crystal in our DFT code (30 atoms): 10 s on 60 vCPUs (AMD EPYC).", "HSE06 band edges of a bulk crystal in our DFT code (5 atoms): 8 s on 16 vCPUs (AMD EPYC).", "r²SCAN+rVV10 relaxation of a slab in our DFT code, 3 runs (120 to 300 atoms): 88 to 1,458 s each on 16 vCPUs (AMD EPYC).", "r²SCAN+rVV10 single point of a slab in our DFT code (300 atoms): 382 s on 60 vCPUs (AMD EPYC).", "r²SCAN+rVV10 single point of a slab in our DFT code, 2 runs (120 to 180 atoms): 67 to 515 s each on 16 vCPUs (AMD EPYC, Intel Xeon).", "HSE06 band edges of Bi₂Se₃O₁₀, at listed points and over the zone, in our DFT code (30 atoms): 31 s on 16 vCPUs (Intel Xeon).", "HSE06 band edges of Bi₂Se₃O₁₀ over the zone, without and with spin–orbit coupling, each started from r²SCAN, in our DFT code (30 atoms): 659 s on 16 vCPUs (Intel Xeon).", "HSE06 band edges of BaMg₂P₂, at listed points and over the zone, in our DFT code (5 atoms): 10 s on 16 vCPUs (AMD EPYC)."]}